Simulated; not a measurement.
{"formula": "ScPd3Ge2", "space_group": "C2/m", "property": "plasma frequency and Fermi velocity", "method": {"name": "r²SCAN", "program": "The DFT code and BoltzTraP2 26.3.1", "known_error": "In our tests on 28 metals, its plasma frequencies missed the measured ones by 13% in the median and were mostly too high, most of all in the magnets Fe and FeSn, at 1.7 and 2.6 times the measured."}, "notes": ["BoltzTraP2 interpolated the bands from 4129 irreducible k-points. The sums over the Fermi surface are at 300 K, without spin–orbit coupling. The plasma frequency is Drude's, unscreened. All electrons are taken to have one mean free path λ, which isn't calculated. Correlations that make electrons heavier are left out."], "structure": {"cell": {"a": 16.791, "b": 3.911, "c": 9.68, "beta": 108.44}, "sites": [["Sc", "2a", 0, 0, 0], ["Sc", "4i", 0.1461, 0, 0.6896], ["Pd", "2d", 0, 0.5, 0.5], ["Pd", "4i", 0.0382, 0, 0.3236], ["Pd", "4i", 0.2171, 0, 0.3906], ["Pd", "4i", 0.316, 0, 0.0396], ["Pd", "4i", 0.3898, 0, 0.8157], ["Ge", "4i", 0.1953, 0, 0.1308], ["Ge", "4i", 0.3625, 0, 0.5402], ["Ge", "4i", 0.455, 0, 0.2113]], "relaxed_in": "r²SCAN", "starting_structure": "a guess, made by putting other elements into a known structure and scaling its cell"}, "values": {"plasma_frequency_eV": 2.72, "rms_fermi_velocity_1e5_m_per_s": 2.98, "resistivity_times_mean_free_path_1e-16_ohm_m2": 22.9, "lowest_plasma_frequency_eV": 2.08, "highest_plasma_frequency_eV": 3.3, "resistivity_times_mean_free_path_along_best_axis_1e-16_ohm_m2": 16.2, "resistivity_times_mean_free_path_along_worst_axis_1e-16_ohm_m2": 34.0}, "ground_state": {"method": "r²SCAN", "program": "dft", "energy_above_hull_meV_per_atom": 61, "magnetic_order": "none"}, "notes_on_the_results": {"notes": ["The plasma frequency is 3.30 eV along b, 2.63 at 23° from the normal to the ab plane and 2.08 along [10−1], with a root mean square of 2.72. On their own k-mesh, these sums have 0.53 states per eV and atom at the Fermi level.", "The resistivity times λ is 16.2 × 10⁻¹⁶ Ω m² along b, 24.9 at 22° from the normal to the ab plane and 34.0 at 3° from [10−1], with a harmonic mean of 22.9."]}, "run_times": {"this_property": ["r²SCAN single point with band energies, 15 runs (18 atoms, 160 k-points): from 16 s (bands at 86 k-points) to 2.0 min (bands at 320 k-points) on 16 vCPUs, summing to 17 min.", "BoltzTraP2, band interpolation and Boltzmann transport, 4 runs (18 atoms, 9 bands): from 4 s (86 irreducible k-points) to 12 s (1,411 irreducible k-points) on 4 vCPUs (AMD EPYC), summing to 25 s.", "BoltzTraP2, band interpolation and Boltzmann transport (18 atoms, 9 bands, 4,129 irreducible k-points): 35 s on 32 vCPUs (AMD EPYC).", "Together these used 4.8 vCPU-hours."]}}